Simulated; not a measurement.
{"material": "Fm-3m TbTe(100) on P-4m2 Ga₂AsP(100) [zincblende (110)]", "family": "metals on semiconductors and insulators", "design": {"substrate": "Ga2AsP", "film": "TbTe", "fit": 1}, "method": "One abrupt interface between two stoichiometric slabs in vacuum, at 0 K, with the film strained to the substrate. Indices are on the axes of each space group's standard setting. Each crystal was relaxed beforehand in r²SCAN+rVV10 in VASP. The learned potential PET-MAD ranked its faces and endings, and with D3 chose the arrangement, and but for magnetic metals and some other magnets set the film's thinning and inner displacements and each slab's far face, which DFT holds as they are. r²SCAN+rVV10 in our DFT code (PAW, 480 eV, dipole correction) relaxed up to 6 Å on each side of the interface, and the same atoms of each slab alone, for up to three pairs of endings. The values are those of the pair with the highest work of separation less the cost of its two cuts, which is the potential's less what the bare slabs gain in DFT. Band edges are those of the unstrained bulk crystals in HSE06, plus any spin–orbit shift from r²SCAN in VASP, lined up by the atoms' potentials in each slab's middle, and followed to the interface along any field there.", "check_against_measurements": {"summary": "The barriers were compared with published measurements on 249 pairs, whatever face was measured and with a pair's two barriers related by its measured gap, and were 0.45 eV off for electrons and 0.53 for holes (root mean square), with the largest misses on wide gaps. Their differences between two substrates under one metal beat predicting none, though for electrons only narrowly without the gaps of over 5 eV, but those between two metals on one substrate didn't: they were 0.44 eV off against 0.38, though 70% of those measured at 0.2 eV or more had the right sign. The works were compared with those of 62 pairs, mostly from liquid drops on ceramics or glass and then raised by 28% (the median by which the solid metals' calculated surface energies exceed their liquids' measured surface tensions), and were 0.76 J/m² too high on average, most of all on nitrides, SiC and diamond, and their differences were worse than predicting none (1.04 against 0.54 J/m²). The dipole is unchecked. Where two metals' barriers were calculated to differ by 0.65 eV or more, the measured difference was typically a third of that, so a ranking of metals is the calculation's, and may not hold in real contacts. The 25 electron barriers that were calculated at 0.6 eV or less, with 1.5 eV or more for holes, were 0.5 eV too low on average. About a fifth of the library was added after this comparison: most of its magnets, ordered alloys and semimetals, every crystal of over 24 atoms, and those with Pr, Nd or a noble gas. Eleven electron barriers with those metals, seven of them Cr's, were then 0.77 eV off, or 0.43 without Cr on BN, which was 2.2 eV too low. Three more were stopped unfinished.", "properties": {"electron barrier": {"bar": "missed, with an error in a change of substrate of 0.63 eV, against a bar of 0.40 and 1.31 for predicting no change", "least_change_taken_as_resolved": "0.65 eV"}, "hole barrier": {"bar": "missed, with an error in a change of substrate of 0.80 eV, against a bar of 0.40 and 1.71 for predicting no change", "least_change_taken_as_resolved": "0.8 eV"}}, "failed": {"a barrier's change between two metals on one substrate": "an error of 0.44 eV, against a bar of 0.40 and 0.38 for predicting no change", "work of separation": "an error in a change of 1.04 J/m², against a bar of 0.45 and 0.54 for predicting no change"}}, "known_limit": "Against measurements of liquid metals on crystals with a gap, this method's works of separation did worse than predicting no change. They are those of ideal, clean faces, and can be many times the measured ones, above all on diamond, SiC and nitrides. Where our DFT code holds a lanthanide's 4f shell in the core, it uses pslibrary's PAW files with an added f projector. That projector was set by agreement with VASP, so a repeat in VASP isn't wholly independent.", "warnings": ["Under this face, Ga₂AsP's ordered cell has planes with unlike shares of As and P, where a random alloy's are alike. So its bare levels and the values belong to this ordering and ending, and needn't be the alloy's.", "The 4f electrons of Tb are held in the core, as for a trivalent atom, by pslibrary's PAW files with an added f projector that was set by agreement with VASP.", "Ga₂AsP is a small ordered cell, which stands for a crystal whose mixed atoms are usually disordered. Its gap and band edges may differ from a random one's by a few tenths of an eV.", "Nothing tests how far the two crystals would react in time, or whether this interface could be grown. Other faces, endings or oxygen contents can give very different values."], "caution": "Some of these results are doubtful; see the notes after them.", "substrate": {"formula": "Ga2AsP", "space_group": "P-4m2", "lattice_lengths_A": [3.912, 3.912, 5.561], "face": "(100)", "cells_in_the_ending": 1, "outer_planes_before_relaxing": "GaP, GaAs at 2.0 Å", "on_the_relaxed_bare_face": "each element's outermost atom lies at a depth of 0.0 Å for P, 0.5 Å for Ga and 2.1 Å for As", "hse06_gap_eV": 1.76, "r2scan_rvv10_gap_without_spin_orbit_coupling_eV": 1.45, "spin_orbit_coupling_included": true, "bare_ionisation_energy_eV": 5.4, "bare_electron_affinity_eV": 3.64}, "film": {"formula": "TbTe", "space_group": "Fm-3m", "lattice_lengths_A": [6.145, 6.145, 6.145], "face": "(100)", "cells_in_the_ending": 1, "outer_planes_before_relaxing": "TbTe, TbTe at 3.1 Å", "on_the_relaxed_bare_face": "each element's outermost atom lies at a depth of 0.0 Å for Te and 0.8 Å for Tb", "note": "The lattice lengths are the unstrained crystal's, and the bare levels the strained film's.", "bare_work_function_eV": 3.44}, "fit": "6 cells of TbTe(100) on 5 of Ga₂AsP(100), with [01-3] along [02-1], in 108.8 Å² and 168 atoms; the film is strained by +0.7% and −4.6% in the plane and +0.6% along its normal", "values": {"electron_barrier_eV": 0.92, "hole_barrier_eV": 0.84, "work_of_separation_J_per_m2": 0.91, "shortest_distance_across_A": 2.7, "interface_dipole_eV": -1.12}, "standard_errors": {}, "definitions": {"electron_barrier_eV": "The substrate's conduction edge less the Fermi level.", "hole_barrier_eV": "The Fermi level less the substrate's valence edge.", "work_of_separation_J_per_m2": "The energy to part the interface into two relaxed slabs, with the film still strained.", "shortest_distance_across_A": "The shortest distance between an atom of the substrate and one of the film.", "interface_dipole_eV": "How far joining raises the film's levels against the substrate's, from where a common vacuum level puts them."}, "search": ["the learned potential PET-MAD, with D3's dispersion, relaxed 32 placings of 2 pairs of endings, and has a work of separation of 0.81 J/m² for this one", "Ga₂AsP ends, before relaxing and in one cell of its face, in GaP, GaAs at 2.0 Å", "TbTe ends, before relaxing and in one cell of its face, in TbTe, TbTe at 3.1 Å", "Ga₂AsP's indices are on its ordered cell's axes, and its (100) is the (110) face of its parent zincblende", "the potential has no spin, and was given Y in place of Tb"], "other_endings": ["in the same DFT with Ga₂AsP ending in GaAs, GaP at 2.0 Å, which ranks 0.05 J/m² behind: electron barrier 0.89 eV, hole barrier 0.87 eV, dipole −1.07 eV and work of separation 0.85 J/m², with a bare ionisation energy of 5.38 eV for Ga₂AsP and Tb–As nearest across (its joined cell's furthest atom, of Tb, moved 1.83 Å; less sure, for a rearranged joined cell and a slab that may have changed form)"], "bonding": "shortest distance across 2.70 Å (Tb–P, the film's atom first); contacts within 1.17 times their covalent radii and 0.7 Å of both atoms' shortest: Tb–P 7.4 per nm² at 2.70–3.10 Å, Tb–Ga 6.4 per nm² at 2.77–3.34 Å, Tb–As 0.9 per nm² at 3.12 Å", "structure": {"cell_A": [[-7.824, 5.561, 0.0], [-3.912, -11.122, 0.0], [0.0, 0.0, 48.0]], "symbols": "Ga As Ga P Ga As Ga P Ga As Ga P Ga As Ga P Ga As Ga P Ga As Ga P Ga As Ga P Ga As Ga P Ga As Ga P Ga As Ga P Ga As Ga P Ga As Ga P Ga As Ga P Ga As Ga P Ga As Ga P Ga As Ga P Ga As Ga P Ga As Ga P Ga As Ga P Ga As Ga P Ga As Ga P Ga As Ga P Ga As Ga P Ga As Ga P Ga As Ga P Ga As Ga P Ga As Ga P Ga As Ga P Ga As Ga P Ga As Ga P Tb Te Tb Te Tb Te Tb Te Tb Te Tb Te Tb Te Tb Te Tb Te Tb Te Tb Te Tb Te Tb Te Tb Te Tb Te Tb Te Tb Te Tb Te Tb Te Tb Te Tb Te Tb Te Tb Te Tb Te", "substrate_atoms": 120, "positions_from_the_learned_potential_A": [[-5.87, -1.01, 7.26], [-7.82, -5.39, 6.52], [-7.82, -4.13, 8.64], [-5.86, -2.78, 8.79], [-5.86, -1.41, 10.74], [-7.82, -5.52, 10.68], [-7.82, -4.12, 12.67], [-5.87, -2.78, 12.67], [-5.87, -1.44, 14.62], [-7.82, -5.56, 14.62], [-7.82, -4.12, 16.58], [-5.87, -2.78, 16.58], [-5.87, -1.44, 18.54], [-7.82, -5.56, 18.54], [-7.82, -4.12, 20.49], [-5.87, -2.78, 20.49], [-5.87, -1.44, 22.45], [-7.82, -5.56, 22.45], [-7.82, -4.18, 24.45], [-5.88, -2.78, 24.4], [-5.87, -1.48, 26.38], [-7.87, -5.47, 26.54], [-7.86, -4.05, 28.66], [-5.76, -2.85, 28.27], [-9.78, -6.57, 7.26], [-7.82, 0.17, 6.52], [-7.82, 1.43, 8.64], [-5.86, 2.78, 8.79], [-5.86, 4.15, 10.74], [-7.82, 0.04, 10.68], [-7.82, 1.44, 12.67], [-5.87, 2.78, 12.67], [-5.87, 4.12, 14.62], [-7.82, 0.0, 14.62], [-7.82, 1.44, 16.58], [-5.87, 2.78, 16.58], [-5.87, 4.12, 18.54], [-7.82, 0.0, 18.54], [-7.82, 1.44, 20.49], [-5.87, 2.78, 20.49], [-5.87, 4.12, 22.45], [-7.82, 0.0, 22.45], [-7.81, 1.44, 24.39], [-5.87, 2.79, 24.4], [-5.87, 4.17, 26.32], [-7.84, -0.04, 26.29], [-8.05, 1.1, 28.41], [-6.02, 2.63, 28.3], [-1.96, -1.01, 7.26], [-3.91, -5.39, 6.52], [-3.91, -4.13, 8.64], [-1.95, -2.78, 8.79], [-1.95, -1.41, 10.74], [-3.91, -5.52, 10.68], [-3.91, -4.12, 12.67], [-1.96, -2.78, 12.67], [-1.96, -1.44, 14.62], [-3.91, -5.56, 14.62], [-3.91, -4.12, 16.58], [-1.96, -2.78, 16.58], [-1.96, -1.44, 18.54], [-3.91, -5.56, 18.54], [-3.91, -4.12, 20.49], [-1.96, -2.78, 20.49], [-1.96, -1.44, 22.45], [-3.91, -5.56, 22.45], [-3.92, -4.08, 24.37], [-1.95, -2.78, 24.37], [-1.93, -1.41, 26.27], [-3.88, -5.61, 26.23], [-3.82, -4.42, 28.28], [-2.0, -2.68, 28.22], [-5.87, -6.57, 7.26], [-3.91, 0.17, 6.52], [-3.91, 1.43, 8.64], [-5.86, -8.34, 8.79], [-5.86, -6.97, 10.74], [-3.91, 0.04, 10.68], [-3.91, 1.44, 12.67], [-5.87, -8.34, 12.67], [-5.87, -7.0, 14.62], [-3.91, 0.0, 14.62], [-3.91, 1.44, 16.58], [-5.87, -8.34, 16.58], [-5.87, -7.0, 18.54], [-3.91, 0.0, 18.54], [-3.91, 1.44, 20.49], [-5.87, -8.34, 20.49], [-5.87, -7.0, 22.45], [-3.91, 0.0, 22.45], [-3.92, 1.45, 24.41], [-5.88, -8.33, 24.45], [-5.92, -6.9, 26.37], [-3.91, 0.01, 26.39], [-3.84, 1.76, 28.05], [-5.85, -8.1, 28.46], [-9.78, -1.01, 7.26], [-3.91, -10.95, 6.52], [-3.91, -9.69, 8.64], [-9.78, -2.78, 8.79], [-9.78, -1.41, 10.74], [-3.91, -11.08, 10.68], [-3.91, -9.68, 12.67], [-9.78, -2.78, 12.67], [-9.78, -1.44, 14.62], [0.0, 0.0, 14.62], [-3.91, -9.68, 16.58], [-9.78, -2.78, 16.58], [-9.78, -1.44, 18.54], [0.0, 0.0, 18.54], [-3.91, -9.68, 20.49], [-9.78, -2.78, 20.49], [-9.78, -1.44, 22.45], [0.0, 0.0, 22.45], [-3.92, -9.7, 24.43], [-9.78, -2.84, 24.35], [-9.76, -1.49, 26.24], [-3.91, -11.08, 26.49], [-3.81, -9.49, 28.62], [-9.74, -2.47, 28.35], [-7.16, -1.43, 40.69], [-4.22, -2.36, 41.48], [-4.22, -2.36, 38.37], [-7.16, -1.43, 37.68], [-7.15, -1.43, 34.59], [-4.22, -2.37, 34.95], [-4.07, -2.51, 30.33], [-7.1, -1.44, 31.56], [-9.11, -7.0, 40.69], [-6.18, -7.92, 41.48], [-6.18, -7.93, 38.37], [-9.12, -7.0, 37.68], [-9.15, -6.99, 34.6], [-6.2, -7.96, 34.58], [-6.16, -7.94, 31.23], [-9.18, -7.02, 31.58], [-3.25, -8.85, 40.69], [-8.14, -4.21, 41.48], [-8.14, -4.22, 38.37], [-3.25, -8.85, 37.68], [-3.24, -8.85, 34.62], [-8.12, -4.22, 34.8], [-8.11, -4.24, 31.61], [-3.19, -8.72, 31.66], [-5.2, -5.14, 40.69], [-2.27, -6.07, 41.48], [-2.27, -6.07, 38.37], [-5.21, -5.14, 37.68], [-5.18, -5.17, 34.64], [-2.25, -6.07, 34.98], [-2.13, -6.03, 30.33], [-5.11, -5.12, 31.63], [-1.29, -3.29, 40.69], [-6.18, 1.35, 41.48], [-6.18, 1.34, 38.37], [-1.29, -3.29, 37.68], [-1.27, -3.28, 34.65], [-6.15, 1.34, 34.75], [-6.3, 1.34, 30.83], [-1.27, -3.21, 31.67], [-3.25, 0.42, 40.69], [-0.31, -0.51, 41.48], [-0.31, -0.51, 38.37], [-3.25, 0.42, 37.68], [-3.25, 0.36, 34.4], [-0.33, -0.49, 34.95], [-7.88, 4.41, 29.43], [-3.31, 0.34, 31.26]], "relaxed_positions_A": [[-5.87, -1.01, 7.26], [-7.82, -5.39, 6.52], [-7.82, -4.13, 8.64], [-5.86, -2.78, 8.79], [-5.86, -1.41, 10.74], [-7.82, -5.52, 10.68], [-7.82, -4.12, 12.67], [-5.87, -2.78, 12.67], [-5.87, -1.44, 14.62], [-7.82, -5.56, 14.62], [-7.82, -4.12, 16.58], [-5.87, -2.78, 16.58], [-5.87, -1.44, 18.54], [-7.82, -5.56, 18.54], [-7.82, -4.12, 20.49], [-5.87, -2.78, 20.49], [-5.87, -1.44, 22.45], [-7.82, -5.56, 22.45], [-7.8, -4.13, 24.4], [-5.84, -2.78, 24.4], [-5.84, -1.51, 26.41], [-7.83, -5.59, 26.35], [-7.68, -4.38, 28.44], [-5.75, -2.9, 28.29], [-9.78, -6.57, 7.26], [-7.82, 0.17, 6.52], [-7.82, 1.43, 8.64], [-5.86, 2.78, 8.79], [-5.86, 4.15, 10.74], [-7.82, 0.04, 10.68], [-7.82, 1.44, 12.67], [-5.87, 2.78, 12.67], [-5.87, 4.12, 14.62], [-7.82, 0.0, 14.62], [-7.82, 1.44, 16.58], [-5.87, 2.78, 16.58], [-5.87, 4.12, 18.54], [-7.82, 0.0, 18.54], [-7.82, 1.44, 20.49], [-5.87, 2.78, 20.49], [-5.87, 4.12, 22.45], [-7.82, 0.0, 22.45], [-7.82, 1.42, 24.41], [-5.87, 2.76, 24.39], [-5.9, 4.11, 26.32], [-7.8, -0.04, 26.34], [-8.03, 1.15, 28.45], [-5.98, 2.63, 28.31], [-1.96, -1.01, 7.26], [-3.91, -5.39, 6.52], [-3.91, -4.13, 8.64], [-1.95, -2.78, 8.79], [-1.95, -1.41, 10.74], [-3.91, -5.52, 10.68], [-3.91, -4.12, 12.67], [-1.96, -2.78, 12.67], [-1.96, -1.44, 14.62], [-3.91, -5.56, 14.62], [-3.91, -4.12, 16.58], [-1.96, -2.78, 16.58], [-1.96, -1.44, 18.54], [-3.91, -5.56, 18.54], [-3.91, -4.12, 20.49], [-1.96, -2.78, 20.49], [-1.96, -1.44, 22.45], [-3.91, -5.56, 22.45], [-3.89, -4.13, 24.41], [-1.94, -2.78, 24.38], [-1.9, -1.4, 26.29], [-3.82, -5.65, 26.29], [-3.8, -4.41, 28.34], [-2.02, -2.68, 28.22], [-5.87, -6.57, 7.26], [-3.91, 0.17, 6.52], [-3.91, 1.43, 8.64], [-5.86, -8.34, 8.79], [-5.86, -6.97, 10.74], [-3.91, 0.04, 10.68], [-3.91, 1.44, 12.67], [-5.87, -8.34, 12.67], [-5.87, -7.0, 14.62], [-3.91, 0.0, 14.62], [-3.91, 1.44, 16.58], [-5.87, -8.34, 16.58], [-5.87, -7.0, 18.54], [-3.91, 0.0, 18.54], [-3.91, 1.44, 20.49], [-5.87, -8.34, 20.49], [-5.87, -7.0, 22.45], [-3.91, 0.0, 22.45], [-3.91, 1.44, 24.41], [-5.85, -8.36, 24.41], [-5.84, -6.98, 26.33], [-3.9, -0.0, 26.39], [-3.83, 1.69, 28.11], [-5.81, -8.15, 28.41], [-9.78, -1.01, 7.26], [-3.91, -10.95, 6.52], [-3.91, -9.69, 8.64], [-9.78, -2.78, 8.79], [-9.78, -1.41, 10.74], [-3.91, -11.08, 10.68], [-3.91, -9.68, 12.67], [-9.78, -2.78, 12.67], [-9.78, -1.44, 14.62], [0.0, 0.0, 14.62], [-3.91, -9.68, 16.58], [-9.78, -2.78, 16.58], [-9.78, -1.44, 18.54], [0.0, 0.0, 18.54], [-3.91, -9.68, 20.49], [-9.78, -2.78, 20.49], [-9.78, -1.44, 22.45], [0.0, 0.0, 22.45], [-3.88, -9.71, 24.43], [-9.75, -2.82, 24.4], [-9.68, -1.55, 26.39], [-3.87, -11.05, 26.51], [-3.76, -9.52, 28.78], [-9.65, -2.53, 28.55], [-7.24, -1.29, 40.73], [-4.3, -2.22, 41.52], [-4.3, -2.22, 38.41], [-7.24, -1.29, 37.72], [-7.23, -1.3, 34.68], [-4.3, -2.24, 34.91], [-4.09, -2.4, 30.36], [-7.11, -1.3, 31.65], [-9.19, -6.85, 40.73], [-6.26, -7.78, 41.52], [-6.26, -7.78, 38.41], [-9.2, -6.85, 37.72], [-9.25, -6.85, 34.67], [-6.3, -7.8, 34.63], [-6.36, -7.68, 31.05], [-9.33, -6.8, 31.63], [-3.33, -8.71, 40.73], [-8.22, -4.07, 41.52], [-8.22, -4.07, 38.41], [-3.33, -8.71, 37.72], [-3.33, -8.71, 34.7], [-8.22, -4.08, 34.71], [-8.46, -3.93, 31.05], [-3.42, -8.41, 31.78], [-5.28, -5.0, 40.73], [-2.35, -5.92, 41.52], [-2.35, -5.93, 38.41], [-5.29, -5.0, 37.72], [-5.26, -5.02, 34.68], [-2.33, -5.93, 35.0], [-2.16, -5.94, 30.41], [-5.36, -4.89, 31.67], [-1.37, -3.15, 40.73], [-6.26, 1.49, 41.52], [-6.26, 1.49, 38.41], [-1.37, -3.15, 37.72], [-1.36, -3.16, 34.68], [-6.24, 1.47, 34.69], [-6.28, 1.47, 30.89], [-1.31, -3.12, 31.68], [-3.33, 0.56, 40.73], [-0.39, -0.36, 41.52], [-0.39, -0.37, 38.41], [-3.33, 0.56, 37.72], [-3.32, 0.51, 34.54], [-0.41, -0.37, 34.95], [-7.87, 4.37, 29.36], [-3.32, 0.49, 31.38]], "largest_force_eV_per_A": 0.039}, "notes_on_the_results": {"warnings": ["The joined cell has rearranged, moving an atom of Tb in TbTe by 2.4 Å, and another search could end elsewhere.", "The crystals have begun to react or mix, and the values include that. These atoms have lost at least half of their shortest bonds to their own crystal, and are bonded to the other: 1 Tb of TbTe (from Te to P)."]}, "run_times": ["structure search with the learned potential PET-MAD and D3 (168 atoms): 298 s on 16 vCPUs (AMD EPYC).", "r²SCAN+rVV10 potentials and edges of a bulk crystal in our DFT code (4 atoms): 7 s on 16 vCPUs (Intel Xeon).", "HSE06 band edges of a bulk crystal in our DFT code (4 atoms): 6 s on 16 vCPUs (AMD EPYC).", "r²SCAN+rVV10 relaxation of a slab in our DFT code, 5 runs (48 to 168 atoms): 52 to 790 s each on 16 vCPUs (AMD EPYC).", "r²SCAN+rVV10 single point of a slab in our DFT code, 2 runs (168 atoms): 272 to 301 s each on 60 vCPUs (AMD EPYC).", "r²SCAN+rVV10 single point of a slab in our DFT code, 3 runs (48 to 120 atoms): 72 to 304 s each on 16 vCPUs (AMD EPYC)."]}